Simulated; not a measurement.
{"formula": "RaSb2Cl12", "space_group": "P1", "property": "Bader charges", "method": {"name": "r²SCAN+rVV10, with Bader's analysis of the density", "program": "our DFT code", "known_error": "In our tests on over 100 crystals, our DFT code's and VASP's mean charges of an element differed by 0.01 e in the median, and by about 0.3 e at most, in perchlorates, where our DFT code's match a calculation with all the electrons."}, "notes": ["Sites are numbered by element in the order of the structure's list, and are given only where an element's atoms differ by 0.05 e or more.", "A Bader charge is not an oxidation state: in a salt it's usually smaller, and in an alloy it also counts how the atoms share the space.", "Our own script averages the atoms' charges, and gives any maximum of the density on a bond between two like atoms of a non-metal or metalloid to those atoms.", "The values leave out spin–orbit coupling.", "The remaining notes are on the crystal's structure and ground state.", "Nearly all the compounds of Ra from which the hull is built are copies of like elements' compounds, so a missing competing phase is likelier than usual.", "The gap of a halide in r²SCAN+rVV10 is typically 25 to 35% too narrow, by our tests."], "caution": "The crystal's structure or ground state is in some doubt; see the notes after the results.", "structure": {"cell": {"a": 6.176, "b": 6.619, "c": 12.187, "alpha": 78.87, "beta": 75.47, "gamma": 62.24}, "sites": [["Ra", "1a", 0, 0, 0], ["Sb", "1a", 0.7122, 0.5681, 0.2588], ["Sb", "1a", 0.6754, 0.6632, 0.7423], ["Cl", "1a", 0.0776, 0.4397, 0.7901], ["Cl", "1a", -0.0837, 0.7888, 0.2755], ["Cl", "1a", 0.2486, 0.8893, 0.7236], ["Cl", "1a", 0.4625, 0.9072, 0.1418], ["Cl", "1a", 0.5157, 0.4954, 0.9261], ["Cl", "1a", 0.5299, 0.3569, 0.211], ["Cl", "1a", 0.605, 0.9635, 0.8577], ["Cl", "1a", 0.4076, 0.6978, 0.4195], ["Cl", "1a", 0.7157, 0.368, 0.6498], ["Cl", "1a", 0.8143, 0.8503, 0.5787], ["Cl", "1a", 0.9829, 0.2452, 0.3556], ["Cl", "1a", 1.0099, 0.4625, 0.0764]], "relaxed_in": "r²SCAN+rVV10", "starting_structure": "a guess, made by putting other elements into another crystal's structure, with its cell estimated from like compounds, by learned potentials and a fit to DFT's volumes"}, "values": {"mean_charges_e": {"Ra": 1.7, "Sb": 2.35, "Cl": -0.53}, "charges_of_unlike_sites_e": {"Cl1": -0.53, "Cl2": -0.53, "Cl3": -0.53, "Cl4": -0.6, "Cl5": -0.61, "Cl6": -0.53, "Cl7": -0.6, "Cl8": -0.47, "Cl9": -0.47, "Cl10": -0.47, "Cl11": -0.48, "Cl12": -0.61}, "mean_basin_volumes_Å3": {"Ra": 31.2, "Sb": 12.3, "Cl": 29.2}}, "ground_state": {"method": "r²SCAN+rVV10", "program": "our DFT code", "energy_above_hull_meV_per_atom": 0, "magnetic_order": "none"}, "notes_on_the_results": {"notes": ["The basins leave out 4% of the cell, where the density is under 0.001 electrons per bohr³.", "The remaining notes are on the crystal's structure and ground state.", "The crystal's relaxation moved far from the starting structure."]}, "run_times": {"this_property": ["Our DFT code, r²SCAN+rVV10 single point with Bader charges (15 atoms, 108 k-points): 36 s on 16 vCPUs (Intel Xeon)."]}}